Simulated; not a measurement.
{"formula": "CaPdGe2", "space_group": "Immm", "property": "Bader charges", "method": {"name": "r²SCAN, with Bader's analysis of the density", "program": "our DFT code", "known_error": "In our tests on over 100 crystals, our DFT code's and VASP's mean charges of an element differed by 0.01 e in the median, and by about 0.3 e at most, in perchlorates, where our DFT code's match a calculation with all the electrons."}, "notes": ["Sites are numbered by element in the order of the structure's list, and are given only where an element's atoms differ by 0.05 e or more.", "A Bader charge is not an oxidation state: in a salt it's usually smaller, and in an alloy it also counts how the atoms share the space.", "Our own script averages the atoms' charges, and gives any maximum of the density on a bond between two like atoms of a non-metal or metalloid to those atoms.", "Electrons between the atoms, as in an electride, count as an atom's unless the density has a maximum there."], "values": {"mean_charges_e": {"Ca": 1.4, "Pd": -0.85, "Ge": -0.28}, "charges_of_unlike_sites_e": {"Ca1": 1.44, "Ca2": 1.37, "Ge1": -0.19, "Ge2": -0.67, "Ge3": -0.13}, "mean_basin_volumes_Å3": {"Ca": 13.8, "Pd": 21.7, "Ge": 21.9}}, "structure": {"cell": {"a": 4.427, "b": 8.913, "c": 16.048}, "sites": [["Ca", "4g", 0, 0.2401, 0], ["Ca", "4i", 0, 0, 0.2027], ["Pd", "8l", 0, 0.2502, 0.3503], ["Ge", "4i", 0, 0, 0.421], ["Ge", "4j", 0.5, 0, 0.0749], ["Ge", "8l", 0, 0.3526, 0.1937]], "relaxed_in": "r²SCAN", "starting_structure": "a guess, made by putting other elements into another crystal's structure, and relaxing or resizing it with learned potentials"}, "ground_state": {"method": "r²SCAN", "program": "our DFT code", "energy_above_hull_meV_per_atom": 29, "magnetic_order": "none"}, "run_times": {"this_property": ["Our DFT code, r²SCAN single point with Bader charges (16 atoms, 288 k-points): 14 s on 16 vCPUs (AMD EPYC)."]}}